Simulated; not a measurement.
{"formula": "Fr2LiAcCl6", "space_group": "Fm-3m", "property": "orbital make-up of the electronic states", "method": {"name": "r²SCAN+rVV10, with Löwdin's projections of the states", "program": "our DFT code", "known_error": "In our tests on 61 crystals, our DFT code and VASP agreed within 0.05 eV on a centre and 1 point on a share nine times in ten, but another choice of orbitals often changes a share by 10 to 60% of itself, and typically moves a centre by 0.1 eV, or by 0.3 for an early metal's d and 0.7 for a metal's p."}, "notes": ["Our DFT code projects the states on free atoms' orbitals, made orthogonal by Löwdin's method, and our own script averages over energy, so counts and shares are approximate.", "A shell's centre is the mean energy of the middle 80% of its filled states, over all its element's atoms, and its marks are the means around their 10% and 90% points. Its count includes its share of the bonds, so a formally empty shell has one too.", "Energies are from the valence-band top, and states are counted down to −12 eV, or −17 for Ac 6d and Cl 3p. A shell may have gaps between its marks, so its centre is a mean and needn't be a level. Weight in a distant band can pull a mark far out, and the centre too.", "The shares of the highest filled and the lowest empty state are means over any states that are degenerate with them. Those within 0.3 eV can differ, since a flatter band nearby can outweigh that state.", "The d shell of Ac is wide enough to take in part of the neighbours' states, so its weight in the filled states can be too high.", "The f shell of Ac is empty in the free atom, so its count is mixed in from other states, and its weight in the filled states depends much on the projection.", "The values leave out spin–orbit coupling.", "The remaining notes are on the crystal's structure and ground state.", "Nearly all the compounds of Fr from which the hull is built are copies of like elements' compounds, so a missing competing phase is likelier than usual.", "The gap of a halide in r²SCAN+rVV10 is typically 25 to 35% too narrow, by our tests."], "caution": "Some of these results are doubtful; see the notes after them.", "values": {"filled_shells": {"Ac 6d": {"electrons_per_atom": 1.7, "centre_eV": null, "lower_mark_eV": null, "upper_mark_eV": -0.7}, "Ac 5f": {"electrons_per_atom": 0.5, "centre_eV": -0.96, "lower_mark_eV": -6.8, "upper_mark_eV": -0.3}, "Cl 3p": {"electrons_per_atom": 5.6, "centre_eV": -0.86, "lower_mark_eV": -1.9, "upper_mark_eV": -0.2}}, "shares_within_0.3_eV_of_the_valence_band_top_percent": {"Cl 3p": 97, "Ac 5f": 1, "the rest": 2}, "shares_within_0.3_eV_of_the_conduction_band_bottom_percent": {"Ac 6d": 20, "Cl 3p": 4, "the rest": 76}, "shares_of_the_highest_filled_state_percent": {"Cl 3p": 100}, "shares_of_the_lowest_empty_state_percent": {"Cl 3p": 1, "the rest": 99}}, "structure": {"cell": {"a": 10.822}, "sites": [["Fr", "8c", 0.25, 0.25, 0.25], ["Li", "4a", 0, 0, 0], ["Ac", "4b", 0.5, 0.5, 0.5], ["Cl", "24e", 0.2369, 0, 0]], "relaxed_in": "r²SCAN+rVV10", "starting_structure": "a guess, made by putting other elements into another crystal's structure, with its cell estimated from like compounds, by learned potentials and a fit to DFT's volumes"}, "ground_state": {"method": "r²SCAN+rVV10", "program": "our DFT code", "energy_above_hull_meV_per_atom": 27, "magnetic_order": "none"}, "notes_on_the_results": {"notes": ["Part of Ac 6d lies far down, among the s bands, which pull its lower mark down to −13.1 eV, and can pull its centre too, which comes out at −3.72 eV, so neither is given as a value.", "The rest of the states lies in shells that aren't named, such as most elements' outer s, or in no orbital, as between the atoms. At the conduction-band bottom it is so large that the named shells are a poor description. Most metals' empty p shells aren't projected on, so their neighbours' counts and shares take in part of that weight."]}, "run_times": {"this_property": ["Our DFT code, r²SCAN+rVV10 single point with density of states (10 atoms, 4×4×4 k-mesh, 9×9×9 k-mesh for the density of states): 24 s on 16 vCPUs (Intel Xeon)."]}}